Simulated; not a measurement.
{"series": "Thermal ALD on Mo(111) with Si2H6", "what_changes": "the metal's precursor", "about": "These values are gathered from the members' own records, and the series may have further members that aren't given here. A pair of members is compared in the methods that have both. The methods disagree on it if two put it in opposite orders, each by more than any stated margin, and it's otherwise too close to tell if one is within that margin. Signs are counted likewise. A percentage is null where the mean size is within the margin. Agreement between methods doesn't show that they're right.", "quantities": [{"quantity": "the lowest temperature at which the film grows, limited or not, in K", "methods_and_checks": ["Our own mean-field simulations of thermal ALD on one face of the film, every 25 °C from 50 to 650 °C, with rate constants from plane-wave DFT: rev-vdW-DF2's structures and vibrations, and each functional's single points. Doses are 10 Pa of the precursor for 2 s and 100 Pa of each co-reactant for 10 s. optB88-vdW is close kin to rev-vdW-DF2, and RPBE has no dispersion, which can give a molecule a false barrier to landing. The model has only the film's own surface and buries free carbon only where a quantity says so, so it can miss the decomposition that ends a real window. It assumes that by-products never return, so that an uphill cycle can run, that a dose of Si or B limits itself, and that just one layer of a compound film can react in a cycle, and mixes freely. It also assumes that H and a co-reactant's own species don't crowd the precursor's, though in DFT's layers they do. Many windows rest on that, so a note gives rev-vdW-DF2's value with shared crowding where it differs. Each cycle has its own list of steps, whose choice can change a carbon-bearing precursor's growth hundreds of times, and decide whether there is any. A full layer can jam, since a step's products need their whole size in it, which can give a false lack of growth. Growth can be very sensitive to those sizes: making one residue 7% smaller cut one cycle's a hundredfold, and giving fragments that differ only in H their own sizes, in place of one, moved some onsets by over 200 K, in several functionals alike. Growth counts as the film's where it's near its composition, the precursor doesn't go on depositing with its residues, and no one foreign solid stays favoured, with over one atom a nm² of its foreign elements on the face, through all the doses (in unlimited growth, the precursor's) of the last cycle, or of most of the last ones where they swing. One usually is after some dose, so a real film may be impure. Growth doesn't count as self-limited where a longer dose of the precursor, or of a co-reactant with Al or Zn, was found to raise the deposit steeply, to several layers. All four functionals put every checked deposition from a halide, a carbonyl or RuO4 too far uphill, by about half of its enthalpy's mean size, so a lack of growth, or etching, may be false even where they agree. This model missed our pass mark against published processes (70% of each outcome right, and temperatures within 50 K, better than guessing their median and 75% in order). So did an earlier version, whose cases guided its changes. It ran at its own doses, on flat faces, and is fitted to no case, but wasn't built blind to any. Growth counted, self-limited or not, at any temperature that the paper tried, unless one foreign solid stayed favoured. The figures are rev-vdW-DF2's. Its new cases are too few for a pass. Of 6 processes that grew the metal, it grew it in 3, but all of those are just old cases with one more dose. In 6 that grew an oxide or a nitride, it grew no metal, but nothing else either. For 7 precursors, its temperatures of decomposition were a mean 219 K from the published ones (42% of the absolute temperature; +162 K with its sign), or 120 K (23%; +40 K) if their carbon can become graphite, against 85 K for guessing their median. Many of the published ones are only upper bounds, and one is disputed. On the old cases, which are no test of the changes, it grew the metal in 19 of the 24 that did (RPBE in 4, and rev-vdW-DF2 in 2 if every adsorbate crowds every other), and wrongly in 3 of the 11 that didn't. It was off by 78 K (16%; +58 K) in 18 lowest reported temperatures of growth, against 47 K for guessing, and by 267 K (50%; +255 K) in 8 of decomposition, or 126 K (24%; +37 K) with graphite, against 86 K. Temperatures outside 50 to 650 °C count as those ends, and without graphite 9 of the 15 precursors didn't decompose below 650 °C. Most of the processes that grew the metal burn the ligands of Ru, Rh or Ir, and none confirms the model's growth from a chloride, or of a silicide or an aluminide. The model also missed our pass mark on published processes for Co, Cu, Ni, Pt, W and four nitrides, with no silicide or aluminide among them. They were listed beforehand, but the model was then changed after runs on closely related cycles, and a few weren't calculated. In rev-vdW-DF2 it grew the metal in 13 of 15 that did (7 if every adsorbate crowds every other, and 4 in RPBE), though two of those were only a Cu precursor's own decomposition. The count stayed at 13 until more of nitrogen's steps were added, which made it 14, but that came after these results had been seen, so the gain is no test. It grew the metal in just 2 of 12 more that had been set aside as poorer tests. It grew a conducting nitride in 2 of 10 that did, and only from 450 °C. Of 28 that gave an oxide, another nitride or nothing, it wrongly grew the conductor in 11 (4 with that crowding), and nothing in 14. With O₂ or O₃ as the only co-reactant, all 12 processes of Co, Cu, Ni and W really gave oxides, but it gave the metal in 7. It was off by a mean 122 K (23% of the absolute temperature; +89 K with its sign) in 11 lowest reported temperatures of growth, most of all on the nitrides, against 79 K for guessing their median. In 11 temperatures of decomposition, many only bounds and none on Cu or Ni, it was off by 264 K (51%; +264 K), or 135 K (26%; +84 K) with graphite, against 66 K. Those figures count as 650 °C the 2 that didn't grow below that, and the 7 that didn't decompose (1 with graphite)."], "members": [{"member": "Mo((CH3)3CN)2(N(CH3)2)2", "note": "None up to 923 K in rev-vdW-DF2, r²SCAN+rVV10, optB88-vdW and RPBE. The precursor's carbon has no sink in the model's main runs, so any that stays shuts the face, and limits the growth by assumption. A lack of deposition by the precursor alone, or a window's upper end, is therefore no sign that it's stable. In the other limit, if its carbon can also become graphite with no barrier, which may be too easy, the precursor alone first goes on depositing at 225 °C in rev-vdW-DF2. Only bare C atoms and chains become graphite, so any other fragments can jam the face, and delay that by over 100 K."}, {"member": "Mo(N(CH3)2)4", "note": "None up to 923 K in rev-vdW-DF2, r²SCAN+rVV10, optB88-vdW and RPBE. The precursor's carbon has no sink in the model's main runs, so any that stays shuts the face, and limits the growth by assumption. A lack of deposition by the precursor alone, or a window's upper end, is therefore no sign that it's stable. In the other limit, if its carbon can also become graphite with no barrier, which may be too easy, the precursor alone first goes on depositing at 225 °C in rev-vdW-DF2. Only bare C atoms and chains become graphite, so any other fragments can jam the face, and delay that by over 100 K."}, {"member": "MoCl4", "note": "The cycles already deposit from 473 K in rev-vdW-DF2 (solid MoSi2), 498 K in r²SCAN+rVV10 (solid MoSi2), 473 K in optB88-vdW (solid MoSi2) and 473 K in RPBE (solid MoSi2), and only the favouring of that solid keeps this from counting. How much of it would form wasn't calculated. At 400 °C rev-vdW-DF2 favours solid MoSi2 after Si2H6, by 0.66 eV an atom. The model keeps such atoms on top, for another dose to remove, so a real film may be less pure, or that solid. MoCl3 leaves as fast as its vapour pressure in the model allows at 350 to 425 °C in r²SCAN+rVV10; 375 °C in optB88-vdW. That rate is an upper bound, and the pressure can be several powers of ten off, so any etching, onset or end of growth there is unsure. At 200 °C in rev-vdW-DF2; 225 °C in r²SCAN+rVV10; 200 °C in optB88-vdW the cycles don't settle, but swing, and their mean is given. Such swings need the model's uniform layer, and may not be real.", "rev-vdW-DF2": 648.0, "r²SCAN+rVV10": 748.0, "optB88-vdW": 623.0, "RPBE": 598.0}, {"member": "MoCl5", "note": "None up to 923 K in RPBE. With shared crowding, none. At 450 °C rev-vdW-DF2 favours solid MoCl2 after MoCl5, by 0.33 eV an atom; and MoSi2 after Si2H6, by 0.67 eV an atom. The model keeps such atoms on top, for another dose to remove, so a real film may be less pure, or that solid. MoCl4 leaves as fast as its vapour pressure in the model allows at 75 °C in optB88-vdW. That rate is an upper bound, and the pressure can be several powers of ten off, so any etching, onset or end of growth there is unsure.", "rev-vdW-DF2": 723.0, "r²SCAN+rVV10": 773.0, "optB88-vdW": 723.0}, {"member": "MoF6", "note": "With shared crowding, 398 K. The cycles already deposit from 423 K in rev-vdW-DF2 (solid MoSi2) and 423 K in RPBE (solid MoSi2), and only the favouring of that solid keeps this from counting. How much of it would form wasn't calculated. At 350 °C rev-vdW-DF2 favours solid MoF3 after MoF6, by 0.35 eV an atom; and MoSi2 after Si2H6, by 0.61 eV an atom. The model keeps such atoms on top, for another dose to remove, so a real film may be less pure, or that solid. MoF5 leaves as fast as its vapour pressure in the model allows at 50 °C in r²SCAN+rVV10. That rate is an upper bound, and the pressure can be several powers of ten off, so any etching, onset or end of growth there is unsure. At 125 °C in rev-vdW-DF2 the cycles don't settle, but swing, and their mean is given. Such swings need the model's uniform layer, and may not be real. Whether the film grows up to 400 °C in rev-vdW-DF2 is reversed if a metal atom can join or leave the film with one halogen, as at a kink. Near or below the simulated amounts of F*, DFT's layers rebuild the face or react, so their saturation is unsure, and a real face may go on reacting.", "rev-vdW-DF2": 573.0, "r²SCAN+rVV10": 698.0, "optB88-vdW": 573.0, "RPBE": 498.0}, {"member": "MoO2(acac)2", "note": "None up to 923 K in rev-vdW-DF2, r²SCAN+rVV10, optB88-vdW and RPBE. As the precursor lands, a ligand already lets go of much of its hold on the metal, so its binding includes that, and its first barriers aren't those of the whole molecule. Whether a search finds such a form is partly chance, and can make similar precursors' binding differ by over 2 eV. The precursor's carbon has no sink in the model's main runs, so any that stays shuts the face, and limits the growth by assumption. A lack of deposition by the precursor alone, or a window's upper end, is therefore no sign that it's stable. In the other limit, if its carbon can also become graphite with no barrier, which may be too easy, the precursor alone first goes on depositing at 475 °C in rev-vdW-DF2. Only bare C atoms and chains become graphite, so any other fragments can jam the face, and delay that by over 100 K."}, {"member": "MoO2Br2", "note": "None up to 923 K in rev-vdW-DF2, r²SCAN+rVV10 and optB88-vdW. The cycles already deposit from 723 K in RPBE (solid SiO2), and only the favouring of that solid keeps this from counting. How much of it would form wasn't calculated. MoO2Br or SiO leaves as fast as its vapour pressure in the model allows at 550 to 650 °C in rev-vdW-DF2; 525 to 550 °C in r²SCAN+rVV10; 500 to 650 °C in optB88-vdW; 425 to 525 °C in RPBE. That rate is an upper bound, and the pressure can be several powers of ten off, so any etching, onset or end of growth there is unsure. In rev-vdW-DF2 at 250 to 625 °C the cycles leave over 1.5 units of adsorbed oxide on each nm². Its crowding is from DFT's layers, which from 5 or 6 units a nm² are two storeys of linked oxide, so a real face may go on oxidising. Those curves are unsure among O*, and any oxyhalides keep their footprints. ", "RPBE": 798.0}, {"member": "MoO2Cl2", "note": "None up to 923 K in rev-vdW-DF2, r²SCAN+rVV10 and optB88-vdW. The cycles already deposit from 848 K in rev-vdW-DF2 (solid SiO2), 873 K in optB88-vdW (solid SiO2) and 723 K in RPBE (solid MoSi2), and only the favouring of that solid keeps this from counting. How much of it would form wasn't calculated. MoO2Cl or SiO leaves as fast as its vapour pressure in the model allows at 550 to 650 °C in rev-vdW-DF2; 500 °C in r²SCAN+rVV10; 475 to 650 °C in optB88-vdW; 425 to 550 °C in RPBE. That rate is an upper bound, and the pressure can be several powers of ten off, so any etching, onset or end of growth there is unsure. In rev-vdW-DF2 at 50 to 75 and 250 to 650 °C the cycles leave over 1.5 units of adsorbed oxide on each nm². Its crowding is from DFT's layers, which from 5 or 6 units a nm² are two storeys of linked oxide, so a real face may go on oxidising. Those curves are unsure among O*, and any oxyhalides keep their footprints. ", "RPBE": 823.0}, {"member": "MoO2I2", "note": "None up to 923 K in rev-vdW-DF2, r²SCAN+rVV10 and optB88-vdW. The cycles already deposit from 898 K in optB88-vdW (solid SiO2) and 723 K in RPBE (solid SiO2), and only the favouring of that solid keeps this from counting. How much of it would form wasn't calculated. MoO2I or MoO3 or SiO leaves as fast as its vapour pressure in the model allows at 550 to 650 °C in rev-vdW-DF2; 525 to 650 °C in optB88-vdW; 425 to 550 °C in RPBE. That rate is an upper bound, and the pressure can be several powers of ten off, so any etching, onset or end of growth there is unsure. In rev-vdW-DF2 MoO2I2's dose is over 10,000 times its vapour pressure at 50 to 75 °C, so it would probably just condense there. The model doesn't let it, so any growth there may be false. In rev-vdW-DF2 at 225 to 650 °C the cycles leave over 1.5 units of adsorbed oxide on each nm². Its crowding is from DFT's layers, which from 5 or 6 units a nm² are two storeys of linked oxide, so a real face may go on oxidising. Those curves are unsure among O*, and any oxyhalides keep their footprints. ", "RPBE": 823.0}, {"member": "MoOCl4", "note": "None up to 923 K in rev-vdW-DF2, r²SCAN+rVV10, optB88-vdW and RPBE. The cycles already deposit from 498 K in rev-vdW-DF2 (solid MoSi2), 473 K in optB88-vdW (solid MoSi2) and 448 K in RPBE (solid MoSi2), and only the favouring of that solid keeps this from counting. How much of it would form wasn't calculated. At 200 °C in optB88-vdW the cycles don't settle, but swing, and their mean is given. Such swings need the model's uniform layer, and may not be real."}], "agreement": {"margin": 25.0, "all methods but RPBE": {"on_each_member's_sign": {"agree": 3, "disagree": 0}, "on_each_pair's_order": {"agree": 2, "disagree": 0, "too_close_to_tell": 1}}, "all methods": {"on_each_member's_sign": {"agree": 3, "disagree": 0}, "on_each_pair's_order": {"agree": 2, "disagree": 0, "too_close_to_tell": 1}}, "r²SCAN+rVV10 against rev-vdW-DF2": {"on_each_member's_sign": {"agree": 3, "disagree": 0}, "on_each_pair's_order": {"agree": 2, "disagree": 0, "too_close_to_tell": 1}, "mean_difference": 91.7, "mean_absolute_difference_as_percent_of_the_mean_size": 14.1, "mean_absolute_difference_in_changes_between_members_as_percent_of_their_mean_size": 50.0}, "optB88-vdW against rev-vdW-DF2": {"on_each_member's_sign": {"agree": 3, "disagree": 0}, "on_each_pair's_order": {"agree": 3, "disagree": 0}, "mean_difference": -8.33, "mean_absolute_difference_as_percent_of_the_mean_size": 1.3, "mean_absolute_difference_in_changes_between_members_as_percent_of_their_mean_size": 16.7}, "RPBE against rev-vdW-DF2": {"on_each_member's_sign": {"agree": 2, "disagree": 0}, "on_each_pair's_order": {"agree": 1, "disagree": 0}, "mean_difference": -62.5, "mean_absolute_difference_as_percent_of_the_mean_size": 10.2, "mean_absolute_difference_in_changes_between_members_as_percent_of_their_mean_size": 33.3}}}, {"quantity": "the lowest temperature at which the precursor by itself goes on depositing its metal, or a carbide, nitride, oxide or phosphide of it, in K", "methods_and_checks": ["Our own mean-field simulations of thermal ALD on one face of the film, every 25 °C from 50 to 650 °C, with rate constants from plane-wave DFT: rev-vdW-DF2's structures and vibrations, and each functional's single points. Doses are 10 Pa of the precursor for 2 s and 100 Pa of each co-reactant for 10 s. optB88-vdW is close kin to rev-vdW-DF2, and RPBE has no dispersion, which can give a molecule a false barrier to landing. The model has only the film's own surface and buries free carbon only where a quantity says so, so it can miss the decomposition that ends a real window. It assumes that by-products never return, so that an uphill cycle can run, that a dose of Si or B limits itself, and that just one layer of a compound film can react in a cycle, and mixes freely. It also assumes that H and a co-reactant's own species don't crowd the precursor's, though in DFT's layers they do. Many windows rest on that, so a note gives rev-vdW-DF2's value with shared crowding where it differs. Each cycle has its own list of steps, whose choice can change a carbon-bearing precursor's growth hundreds of times, and decide whether there is any. A full layer can jam, since a step's products need their whole size in it, which can give a false lack of growth. Growth can be very sensitive to those sizes: making one residue 7% smaller cut one cycle's a hundredfold, and giving fragments that differ only in H their own sizes, in place of one, moved some onsets by over 200 K, in several functionals alike. Growth counts as the film's where it's near its composition, the precursor doesn't go on depositing with its residues, and no one foreign solid stays favoured, with over one atom a nm² of its foreign elements on the face, through all the doses (in unlimited growth, the precursor's) of the last cycle, or of most of the last ones where they swing. One usually is after some dose, so a real film may be impure. Growth doesn't count as self-limited where a longer dose of the precursor, or of a co-reactant with Al or Zn, was found to raise the deposit steeply, to several layers. All four functionals put every checked deposition from a halide, a carbonyl or RuO4 too far uphill, by about half of its enthalpy's mean size, so a lack of growth, or etching, may be false even where they agree. This model missed our pass mark against published processes (70% of each outcome right, and temperatures within 50 K, better than guessing their median and 75% in order). So did an earlier version, whose cases guided its changes. It ran at its own doses, on flat faces, and is fitted to no case, but wasn't built blind to any. Growth counted, self-limited or not, at any temperature that the paper tried, unless one foreign solid stayed favoured. The figures are rev-vdW-DF2's. Its new cases are too few for a pass. Of 6 processes that grew the metal, it grew it in 3, but all of those are just old cases with one more dose. In 6 that grew an oxide or a nitride, it grew no metal, but nothing else either. For 7 precursors, its temperatures of decomposition were a mean 219 K from the published ones (42% of the absolute temperature; +162 K with its sign), or 120 K (23%; +40 K) if their carbon can become graphite, against 85 K for guessing their median. Many of the published ones are only upper bounds, and one is disputed. On the old cases, which are no test of the changes, it grew the metal in 19 of the 24 that did (RPBE in 4, and rev-vdW-DF2 in 2 if every adsorbate crowds every other), and wrongly in 3 of the 11 that didn't. It was off by 78 K (16%; +58 K) in 18 lowest reported temperatures of growth, against 47 K for guessing, and by 267 K (50%; +255 K) in 8 of decomposition, or 126 K (24%; +37 K) with graphite, against 86 K. Temperatures outside 50 to 650 °C count as those ends, and without graphite 9 of the 15 precursors didn't decompose below 650 °C. Most of the processes that grew the metal burn the ligands of Ru, Rh or Ir, and none confirms the model's growth from a chloride, or of a silicide or an aluminide. The model also missed our pass mark on published processes for Co, Cu, Ni, Pt, W and four nitrides, with no silicide or aluminide among them. They were listed beforehand, but the model was then changed after runs on closely related cycles, and a few weren't calculated. In rev-vdW-DF2 it grew the metal in 13 of 15 that did (7 if every adsorbate crowds every other, and 4 in RPBE), though two of those were only a Cu precursor's own decomposition. The count stayed at 13 until more of nitrogen's steps were added, which made it 14, but that came after these results had been seen, so the gain is no test. It grew the metal in just 2 of 12 more that had been set aside as poorer tests. It grew a conducting nitride in 2 of 10 that did, and only from 450 °C. Of 28 that gave an oxide, another nitride or nothing, it wrongly grew the conductor in 11 (4 with that crowding), and nothing in 14. With O₂ or O₃ as the only co-reactant, all 12 processes of Co, Cu, Ni and W really gave oxides, but it gave the metal in 7. It was off by a mean 122 K (23% of the absolute temperature; +89 K with its sign) in 11 lowest reported temperatures of growth, most of all on the nitrides, against 79 K for guessing their median. In 11 temperatures of decomposition, many only bounds and none on Cu or Ni, it was off by 264 K (51%; +264 K), or 135 K (26%; +84 K) with graphite, against 66 K. Those figures count as 650 °C the 2 that didn't grow below that, and the 7 that didn't decompose (1 with graphite)."], "members": [{"member": "Mo((CH3)3CN)2(N(CH3)2)2", "note": "No temperature can be given in rev-vdW-DF2, r²SCAN+rVV10, optB88-vdW and RPBE. With shared crowding, 498 K. The precursor's carbon has no sink in the model's main runs, so any that stays shuts the face, and limits the growth by assumption. A lack of deposition by the precursor alone, or a window's upper end, is therefore no sign that it's stable. In the other limit, if its carbon can also become graphite with no barrier, which may be too easy, the precursor alone first goes on depositing at 225 °C in rev-vdW-DF2. Only bare C atoms and chains become graphite, so any other fragments can jam the face, and delay that by over 100 K."}, {"member": "Mo(N(CH3)2)4", "note": "No temperature can be given in rev-vdW-DF2, r²SCAN+rVV10, optB88-vdW and RPBE. With shared crowding, 448 K. The precursor's carbon has no sink in the model's main runs, so any that stays shuts the face, and limits the growth by assumption. A lack of deposition by the precursor alone, or a window's upper end, is therefore no sign that it's stable. In the other limit, if its carbon can also become graphite with no barrier, which may be too easy, the precursor alone first goes on depositing at 225 °C in rev-vdW-DF2. Only bare C atoms and chains become graphite, so any other fragments can jam the face, and delay that by over 100 K."}, {"member": "MoCl4", "note": "None up to 923 K in rev-vdW-DF2, r²SCAN+rVV10, optB88-vdW and RPBE."}, {"member": "MoCl5", "note": "None up to 923 K in rev-vdW-DF2, r²SCAN+rVV10, optB88-vdW and RPBE."}, {"member": "MoF6", "note": "None up to 923 K in rev-vdW-DF2, r²SCAN+rVV10, optB88-vdW and RPBE. Near or below the simulated amounts of F*, DFT's layers rebuild the face or react, so their saturation is unsure, and a real face may go on reacting."}, {"member": "MoO2(acac)2", "note": "No temperature can be given in rev-vdW-DF2, r²SCAN+rVV10, optB88-vdW and RPBE. As the precursor lands, a ligand already lets go of much of its hold on the metal, so its binding includes that, and its first barriers aren't those of the whole molecule. Whether a search finds such a form is partly chance, and can make similar precursors' binding differ by over 2 eV. The precursor's carbon has no sink in the model's main runs, so any that stays shuts the face, and limits the growth by assumption. A lack of deposition by the precursor alone, or a window's upper end, is therefore no sign that it's stable. In the other limit, if its carbon can also become graphite with no barrier, which may be too easy, the precursor alone first goes on depositing at 475 °C in rev-vdW-DF2. Only bare C atoms and chains become graphite, so any other fragments can jam the face, and delay that by over 100 K."}, {"member": "MoO2Br2", "note": "None up to 923 K in RPBE. MoO2Br leaves as fast as its vapour pressure in the model allows at 525 to 550 °C in r²SCAN+rVV10; 500 to 525 °C in optB88-vdW. That rate is an upper bound, and the pressure can be several powers of ten off, so any etching, onset or end of growth there is unsure. In rev-vdW-DF2 at 250 to 625 °C the cycles leave over 1.5 units of adsorbed oxide on each nm². Its crowding is from DFT's layers, which from 5 or 6 units a nm² are two storeys of linked oxide, so a real face may go on oxidising. Those curves are unsure among O*, and any oxyhalides keep their footprints. ", "rev-vdW-DF2": 748.0, "r²SCAN+rVV10": 898.0, "optB88-vdW": 773.0}, {"member": "MoO2Cl2", "note": "None up to 923 K in rev-vdW-DF2, r²SCAN+rVV10, optB88-vdW and RPBE. MoO2Cl leaves as fast as its vapour pressure in the model allows at 500 °C in r²SCAN+rVV10. That rate is an upper bound, and the pressure can be several powers of ten off, so any etching, onset or end of growth there is unsure. In rev-vdW-DF2 at 50 to 75 and 250 to 650 °C the cycles leave over 1.5 units of adsorbed oxide on each nm². Its crowding is from DFT's layers, which from 5 or 6 units a nm² are two storeys of linked oxide, so a real face may go on oxidising. Those curves are unsure among O*, and any oxyhalides keep their footprints. "}, {"member": "MoO2I2", "note": "None up to 923 K in RPBE. MoO2I or MoO3 leaves as fast as its vapour pressure in the model allows at 550 and 650 °C in rev-vdW-DF2; 550 to 650 °C in optB88-vdW. That rate is an upper bound, and the pressure can be several powers of ten off, so any etching, onset or end of growth there is unsure. In rev-vdW-DF2 MoO2I2's dose is over 10,000 times its vapour pressure at 50 to 75 °C, so it would probably just condense there. The model doesn't let it, so any growth there may be false. In rev-vdW-DF2 at 225 to 650 °C the cycles leave over 1.5 units of adsorbed oxide on each nm². Its crowding is from DFT's layers, which from 5 or 6 units a nm² are two storeys of linked oxide, so a real face may go on oxidising. Those curves are unsure among O*, and any oxyhalides keep their footprints. ", "rev-vdW-DF2": 523.0, "r²SCAN+rVV10": 573.0, "optB88-vdW": 498.0}, {"member": "MoOCl4", "note": "None up to 923 K in rev-vdW-DF2, r²SCAN+rVV10, optB88-vdW and RPBE."}], "agreement": {"margin": 25.0, "all methods": {"on_each_member's_sign": {"agree": 2, "disagree": 0}, "on_each_pair's_order": {"agree": 1, "disagree": 0}}, "r²SCAN+rVV10 against rev-vdW-DF2": {"on_each_member's_sign": {"agree": 2, "disagree": 0}, "on_each_pair's_order": {"agree": 1, "disagree": 0}, "mean_difference": 100.0, "mean_absolute_difference_as_percent_of_the_mean_size": 15.7, "mean_absolute_difference_in_changes_between_members_as_percent_of_their_mean_size": 44.4}, "optB88-vdW against rev-vdW-DF2": {"on_each_member's_sign": {"agree": 2, "disagree": 0}, "on_each_pair's_order": {"agree": 1, "disagree": 0}, "mean_difference": 0.0, "mean_absolute_difference_as_percent_of_the_mean_size": 3.9, "mean_absolute_difference_in_changes_between_members_as_percent_of_their_mean_size": 22.2}}}, {"quantity": "the lowest temperature at which one dose of the precursor by itself leaves a C atom a nm² in broken ligands, in K", "methods_and_checks": ["Our own mean-field simulations of thermal ALD on one face of the film, every 25 °C from 50 to 650 °C, with rate constants from plane-wave DFT: rev-vdW-DF2's structures and vibrations, and each functional's single points. Doses are 10 Pa of the precursor for 2 s and 100 Pa of each co-reactant for 10 s. optB88-vdW is close kin to rev-vdW-DF2, and RPBE has no dispersion, which can give a molecule a false barrier to landing. The model has only the film's own surface and buries free carbon only where a quantity says so, so it can miss the decomposition that ends a real window. It assumes that by-products never return, so that an uphill cycle can run, that a dose of Si or B limits itself, and that just one layer of a compound film can react in a cycle, and mixes freely. It also assumes that H and a co-reactant's own species don't crowd the precursor's, though in DFT's layers they do. Many windows rest on that, so a note gives rev-vdW-DF2's value with shared crowding where it differs. Each cycle has its own list of steps, whose choice can change a carbon-bearing precursor's growth hundreds of times, and decide whether there is any. A full layer can jam, since a step's products need their whole size in it, which can give a false lack of growth. Growth can be very sensitive to those sizes: making one residue 7% smaller cut one cycle's a hundredfold, and giving fragments that differ only in H their own sizes, in place of one, moved some onsets by over 200 K, in several functionals alike. Growth counts as the film's where it's near its composition, the precursor doesn't go on depositing with its residues, and no one foreign solid stays favoured, with over one atom a nm² of its foreign elements on the face, through all the doses (in unlimited growth, the precursor's) of the last cycle, or of most of the last ones where they swing. One usually is after some dose, so a real film may be impure. Growth doesn't count as self-limited where a longer dose of the precursor, or of a co-reactant with Al or Zn, was found to raise the deposit steeply, to several layers. All four functionals put every checked deposition from a halide, a carbonyl or RuO4 too far uphill, by about half of its enthalpy's mean size, so a lack of growth, or etching, may be false even where they agree. This model missed our pass mark against published processes (70% of each outcome right, and temperatures within 50 K, better than guessing their median and 75% in order). So did an earlier version, whose cases guided its changes. It ran at its own doses, on flat faces, and is fitted to no case, but wasn't built blind to any. Growth counted, self-limited or not, at any temperature that the paper tried, unless one foreign solid stayed favoured. The figures are rev-vdW-DF2's. Its new cases are too few for a pass. Of 6 processes that grew the metal, it grew it in 3, but all of those are just old cases with one more dose. In 6 that grew an oxide or a nitride, it grew no metal, but nothing else either. For 7 precursors, its temperatures of decomposition were a mean 219 K from the published ones (42% of the absolute temperature; +162 K with its sign), or 120 K (23%; +40 K) if their carbon can become graphite, against 85 K for guessing their median. Many of the published ones are only upper bounds, and one is disputed. On the old cases, which are no test of the changes, it grew the metal in 19 of the 24 that did (RPBE in 4, and rev-vdW-DF2 in 2 if every adsorbate crowds every other), and wrongly in 3 of the 11 that didn't. It was off by 78 K (16%; +58 K) in 18 lowest reported temperatures of growth, against 47 K for guessing, and by 267 K (50%; +255 K) in 8 of decomposition, or 126 K (24%; +37 K) with graphite, against 86 K. Temperatures outside 50 to 650 °C count as those ends, and without graphite 9 of the 15 precursors didn't decompose below 650 °C. Most of the processes that grew the metal burn the ligands of Ru, Rh or Ir, and none confirms the model's growth from a chloride, or of a silicide or an aluminide. The model also missed our pass mark on published processes for Co, Cu, Ni, Pt, W and four nitrides, with no silicide or aluminide among them. They were listed beforehand, but the model was then changed after runs on closely related cycles, and a few weren't calculated. In rev-vdW-DF2 it grew the metal in 13 of 15 that did (7 if every adsorbate crowds every other, and 4 in RPBE), though two of those were only a Cu precursor's own decomposition. The count stayed at 13 until more of nitrogen's steps were added, which made it 14, but that came after these results had been seen, so the gain is no test. It grew the metal in just 2 of 12 more that had been set aside as poorer tests. It grew a conducting nitride in 2 of 10 that did, and only from 450 °C. Of 28 that gave an oxide, another nitride or nothing, it wrongly grew the conductor in 11 (4 with that crowding), and nothing in 14. With O₂ or O₃ as the only co-reactant, all 12 processes of Co, Cu, Ni and W really gave oxides, but it gave the metal in 7. It was off by a mean 122 K (23% of the absolute temperature; +89 K with its sign) in 11 lowest reported temperatures of growth, most of all on the nitrides, against 79 K for guessing their median. In 11 temperatures of decomposition, many only bounds and none on Cu or Ni, it was off by 264 K (51%; +264 K), or 135 K (26%; +84 K) with graphite, against 66 K. Those figures count as 650 °C the 2 that didn't grow below that, and the 7 that didn't decompose (1 with graphite)."], "members": [{"member": "Mo((CH3)3CN)2(N(CH3)2)2", "note": "None up to 923 K in RPBE. Perhaps lower in rev-vdW-DF2, r²SCAN+rVV10 and optB88-vdW. The precursor's carbon has no sink in the model's main runs, so any that stays shuts the face, and limits the growth by assumption. A lack of deposition by the precursor alone, or a window's upper end, is therefore no sign that it's stable. In the other limit, if its carbon can also become graphite with no barrier, which may be too easy, the precursor alone first goes on depositing at 225 °C in rev-vdW-DF2. Only bare C atoms and chains become graphite, so any other fragments can jam the face, and delay that by over 100 K.", "rev-vdW-DF2": 323.0, "r²SCAN+rVV10": 323.0, "optB88-vdW": 323.0}, {"member": "Mo(N(CH3)2)4", "note": "Perhaps lower in rev-vdW-DF2, r²SCAN+rVV10, optB88-vdW and RPBE. The precursor's carbon has no sink in the model's main runs, so any that stays shuts the face, and limits the growth by assumption. A lack of deposition by the precursor alone, or a window's upper end, is therefore no sign that it's stable. In the other limit, if its carbon can also become graphite with no barrier, which may be too easy, the precursor alone first goes on depositing at 225 °C in rev-vdW-DF2. Only bare C atoms and chains become graphite, so any other fragments can jam the face, and delay that by over 100 K.", "rev-vdW-DF2": 323.0, "r²SCAN+rVV10": 323.0, "optB88-vdW": 323.0, "RPBE": 323.0}, {"member": "MoO2(acac)2", "note": "Perhaps lower in rev-vdW-DF2, r²SCAN+rVV10, optB88-vdW and RPBE. As the precursor lands, a ligand already lets go of much of its hold on the metal, so its binding includes that, and its first barriers aren't those of the whole molecule. Whether a search finds such a form is partly chance, and can make similar precursors' binding differ by over 2 eV. The precursor's carbon has no sink in the model's main runs, so any that stays shuts the face, and limits the growth by assumption. A lack of deposition by the precursor alone, or a window's upper end, is therefore no sign that it's stable. In the other limit, if its carbon can also become graphite with no barrier, which may be too easy, the precursor alone first goes on depositing at 475 °C in rev-vdW-DF2. Only bare C atoms and chains become graphite, so any other fragments can jam the face, and delay that by over 100 K.", "rev-vdW-DF2": 323.0, "r²SCAN+rVV10": 323.0, "optB88-vdW": 323.0, "RPBE": 323.0}], "agreement": {"margin": 25.0, "all methods but RPBE": {"on_each_member's_sign": {"agree": 3, "disagree": 0}, "on_each_pair's_order": {"agree": 0, "disagree": 0, "too_close_to_tell": 3}}, "all methods": {"on_each_member's_sign": {"agree": 3, "disagree": 0}, "on_each_pair's_order": {"agree": 0, "disagree": 0, "too_close_to_tell": 3}}, "r²SCAN+rVV10 against rev-vdW-DF2": {"on_each_member's_sign": {"agree": 3, "disagree": 0}, "on_each_pair's_order": {"agree": 0, "disagree": 0, "too_close_to_tell": 3}, "mean_difference": 0.0, "mean_absolute_difference_as_percent_of_the_mean_size": 0.0, "mean_absolute_difference_in_changes_between_members_as_percent_of_their_mean_size": null}, "optB88-vdW against rev-vdW-DF2": {"on_each_member's_sign": {"agree": 3, "disagree": 0}, "on_each_pair's_order": {"agree": 0, "disagree": 0, "too_close_to_tell": 3}, "mean_difference": 0.0, "mean_absolute_difference_as_percent_of_the_mean_size": 0.0, "mean_absolute_difference_in_changes_between_members_as_percent_of_their_mean_size": null}, "RPBE against rev-vdW-DF2": {"on_each_member's_sign": {"agree": 2, "disagree": 0}, "on_each_pair's_order": {"agree": 0, "disagree": 0, "too_close_to_tell": 1}, "mean_difference": 0.0, "mean_absolute_difference_as_percent_of_the_mean_size": 0.0, "mean_absolute_difference_in_changes_between_members_as_percent_of_their_mean_size": null}}}, {"quantity": "the lowest temperature at which the precursor by itself goes on depositing if its carbon can also become graphite with no barrier, in K", "methods_and_checks": ["Our own mean-field simulations of thermal ALD on one face of the film, every 25 °C from 50 to 650 °C, with rate constants from plane-wave DFT: rev-vdW-DF2's structures and vibrations, and each functional's single points. Doses are 10 Pa of the precursor for 2 s and 100 Pa of each co-reactant for 10 s. optB88-vdW is close kin to rev-vdW-DF2, and RPBE has no dispersion, which can give a molecule a false barrier to landing. The model has only the film's own surface and buries free carbon only where a quantity says so, so it can miss the decomposition that ends a real window. It assumes that by-products never return, so that an uphill cycle can run, that a dose of Si or B limits itself, and that just one layer of a compound film can react in a cycle, and mixes freely. It also assumes that H and a co-reactant's own species don't crowd the precursor's, though in DFT's layers they do. Many windows rest on that, so a note gives rev-vdW-DF2's value with shared crowding where it differs. Each cycle has its own list of steps, whose choice can change a carbon-bearing precursor's growth hundreds of times, and decide whether there is any. A full layer can jam, since a step's products need their whole size in it, which can give a false lack of growth. Growth can be very sensitive to those sizes: making one residue 7% smaller cut one cycle's a hundredfold, and giving fragments that differ only in H their own sizes, in place of one, moved some onsets by over 200 K, in several functionals alike. Growth counts as the film's where it's near its composition, the precursor doesn't go on depositing with its residues, and no one foreign solid stays favoured, with over one atom a nm² of its foreign elements on the face, through all the doses (in unlimited growth, the precursor's) of the last cycle, or of most of the last ones where they swing. One usually is after some dose, so a real film may be impure. Growth doesn't count as self-limited where a longer dose of the precursor, or of a co-reactant with Al or Zn, was found to raise the deposit steeply, to several layers. All four functionals put every checked deposition from a halide, a carbonyl or RuO4 too far uphill, by about half of its enthalpy's mean size, so a lack of growth, or etching, may be false even where they agree. This model missed our pass mark against published processes (70% of each outcome right, and temperatures within 50 K, better than guessing their median and 75% in order). So did an earlier version, whose cases guided its changes. It ran at its own doses, on flat faces, and is fitted to no case, but wasn't built blind to any. Growth counted, self-limited or not, at any temperature that the paper tried, unless one foreign solid stayed favoured. The figures are rev-vdW-DF2's. Its new cases are too few for a pass. Of 6 processes that grew the metal, it grew it in 3, but all of those are just old cases with one more dose. In 6 that grew an oxide or a nitride, it grew no metal, but nothing else either. For 7 precursors, its temperatures of decomposition were a mean 219 K from the published ones (42% of the absolute temperature; +162 K with its sign), or 120 K (23%; +40 K) if their carbon can become graphite, against 85 K for guessing their median. Many of the published ones are only upper bounds, and one is disputed. On the old cases, which are no test of the changes, it grew the metal in 19 of the 24 that did (RPBE in 4, and rev-vdW-DF2 in 2 if every adsorbate crowds every other), and wrongly in 3 of the 11 that didn't. It was off by 78 K (16%; +58 K) in 18 lowest reported temperatures of growth, against 47 K for guessing, and by 267 K (50%; +255 K) in 8 of decomposition, or 126 K (24%; +37 K) with graphite, against 86 K. Temperatures outside 50 to 650 °C count as those ends, and without graphite 9 of the 15 precursors didn't decompose below 650 °C. Most of the processes that grew the metal burn the ligands of Ru, Rh or Ir, and none confirms the model's growth from a chloride, or of a silicide or an aluminide. The model also missed our pass mark on published processes for Co, Cu, Ni, Pt, W and four nitrides, with no silicide or aluminide among them. They were listed beforehand, but the model was then changed after runs on closely related cycles, and a few weren't calculated. In rev-vdW-DF2 it grew the metal in 13 of 15 that did (7 if every adsorbate crowds every other, and 4 in RPBE), though two of those were only a Cu precursor's own decomposition. The count stayed at 13 until more of nitrogen's steps were added, which made it 14, but that came after these results had been seen, so the gain is no test. It grew the metal in just 2 of 12 more that had been set aside as poorer tests. It grew a conducting nitride in 2 of 10 that did, and only from 450 °C. Of 28 that gave an oxide, another nitride or nothing, it wrongly grew the conductor in 11 (4 with that crowding), and nothing in 14. With O₂ or O₃ as the only co-reactant, all 12 processes of Co, Cu, Ni and W really gave oxides, but it gave the metal in 7. It was off by a mean 122 K (23% of the absolute temperature; +89 K with its sign) in 11 lowest reported temperatures of growth, most of all on the nitrides, against 79 K for guessing their median. In 11 temperatures of decomposition, many only bounds and none on Cu or Ni, it was off by 264 K (51%; +264 K), or 135 K (26%; +84 K) with graphite, against 66 K. Those figures count as 650 °C the 2 that didn't grow below that, and the 7 that didn't decompose (1 with graphite)."], "members": [{"member": "Mo((CH3)3CN)2(N(CH3)2)2", "note": "No temperature can be given in RPBE. The precursor's carbon has no sink in the model's main runs, so any that stays shuts the face, and limits the growth by assumption. A lack of deposition by the precursor alone, or a window's upper end, is therefore no sign that it's stable. In the other limit, if its carbon can also become graphite with no barrier, which may be too easy, the precursor alone first goes on depositing at 225 °C in rev-vdW-DF2. Only bare C atoms and chains become graphite, so any other fragments can jam the face, and delay that by over 100 K.", "rev-vdW-DF2": 498.0, "r²SCAN+rVV10": 523.0, "optB88-vdW": 523.0}, {"member": "Mo(N(CH3)2)4", "note": "No temperature can be given in RPBE. Perhaps lower in optB88-vdW. With shared crowding, 323 K. The precursor's carbon has no sink in the model's main runs, so any that stays shuts the face, and limits the growth by assumption. A lack of deposition by the precursor alone, or a window's upper end, is therefore no sign that it's stable. In the other limit, if its carbon can also become graphite with no barrier, which may be too easy, the precursor alone first goes on depositing at 225 °C in rev-vdW-DF2. Only bare C atoms and chains become graphite, so any other fragments can jam the face, and delay that by over 100 K.", "rev-vdW-DF2": 498.0, "r²SCAN+rVV10": 523.0, "optB88-vdW": 323.0}, {"member": "MoO2(acac)2", "note": "As the precursor lands, a ligand already lets go of much of its hold on the metal, so its binding includes that, and its first barriers aren't those of the whole molecule. Whether a search finds such a form is partly chance, and can make similar precursors' binding differ by over 2 eV. The precursor's carbon has no sink in the model's main runs, so any that stays shuts the face, and limits the growth by assumption. A lack of deposition by the precursor alone, or a window's upper end, is therefore no sign that it's stable. In the other limit, if its carbon can also become graphite with no barrier, which may be too easy, the precursor alone first goes on depositing at 475 °C in rev-vdW-DF2. Only bare C atoms and chains become graphite, so any other fragments can jam the face, and delay that by over 100 K.", "rev-vdW-DF2": 748.0, "r²SCAN+rVV10": 773.0, "optB88-vdW": 548.0, "RPBE": 623.0}], "agreement": {"margin": 25.0, "all methods but RPBE": {"on_each_member's_sign": {"agree": 3, "disagree": 0}, "on_each_pair's_order": {"agree": 1, "disagree": 0, "too_close_to_tell": 2}}, "all methods": {"on_each_member's_sign": {"agree": 3, "disagree": 0}, "on_each_pair's_order": {"agree": 1, "disagree": 0, "too_close_to_tell": 2}}, "r²SCAN+rVV10 against rev-vdW-DF2": {"on_each_member's_sign": {"agree": 3, "disagree": 0}, "on_each_pair's_order": {"agree": 2, "disagree": 0, "too_close_to_tell": 1}, "mean_difference": 25.0, "mean_absolute_difference_as_percent_of_the_mean_size": 4.3, "mean_absolute_difference_in_changes_between_members_as_percent_of_their_mean_size": 0.0}, "optB88-vdW against rev-vdW-DF2": {"on_each_member's_sign": {"agree": 3, "disagree": 0}, "on_each_pair's_order": {"agree": 1, "disagree": 0, "too_close_to_tell": 2}, "mean_difference": -117.0, "mean_absolute_difference_as_percent_of_the_mean_size": 22.9, "mean_absolute_difference_in_changes_between_members_as_percent_of_their_mean_size": 90.0}}}, {"quantity": "the width of the film's window of self-limited growth up to 400 °C, in K (25 for each temperature in it)", "methods_and_checks": ["Our own mean-field simulations of thermal ALD on one face of the film, every 25 °C from 50 to 650 °C, with rate constants from plane-wave DFT: rev-vdW-DF2's structures and vibrations, and each functional's single points. Doses are 10 Pa of the precursor for 2 s and 100 Pa of each co-reactant for 10 s. optB88-vdW is close kin to rev-vdW-DF2, and RPBE has no dispersion, which can give a molecule a false barrier to landing. The model has only the film's own surface and buries free carbon only where a quantity says so, so it can miss the decomposition that ends a real window. It assumes that by-products never return, so that an uphill cycle can run, that a dose of Si or B limits itself, and that just one layer of a compound film can react in a cycle, and mixes freely. It also assumes that H and a co-reactant's own species don't crowd the precursor's, though in DFT's layers they do. Many windows rest on that, so a note gives rev-vdW-DF2's value with shared crowding where it differs. Each cycle has its own list of steps, whose choice can change a carbon-bearing precursor's growth hundreds of times, and decide whether there is any. A full layer can jam, since a step's products need their whole size in it, which can give a false lack of growth. Growth can be very sensitive to those sizes: making one residue 7% smaller cut one cycle's a hundredfold, and giving fragments that differ only in H their own sizes, in place of one, moved some onsets by over 200 K, in several functionals alike. Growth counts as the film's where it's near its composition, the precursor doesn't go on depositing with its residues, and no one foreign solid stays favoured, with over one atom a nm² of its foreign elements on the face, through all the doses (in unlimited growth, the precursor's) of the last cycle, or of most of the last ones where they swing. One usually is after some dose, so a real film may be impure. Growth doesn't count as self-limited where a longer dose of the precursor, or of a co-reactant with Al or Zn, was found to raise the deposit steeply, to several layers. All four functionals put every checked deposition from a halide, a carbonyl or RuO4 too far uphill, by about half of its enthalpy's mean size, so a lack of growth, or etching, may be false even where they agree. This model missed our pass mark against published processes (70% of each outcome right, and temperatures within 50 K, better than guessing their median and 75% in order). So did an earlier version, whose cases guided its changes. It ran at its own doses, on flat faces, and is fitted to no case, but wasn't built blind to any. Growth counted, self-limited or not, at any temperature that the paper tried, unless one foreign solid stayed favoured. The figures are rev-vdW-DF2's. Its new cases are too few for a pass. Of 6 processes that grew the metal, it grew it in 3, but all of those are just old cases with one more dose. In 6 that grew an oxide or a nitride, it grew no metal, but nothing else either. For 7 precursors, its temperatures of decomposition were a mean 219 K from the published ones (42% of the absolute temperature; +162 K with its sign), or 120 K (23%; +40 K) if their carbon can become graphite, against 85 K for guessing their median. Many of the published ones are only upper bounds, and one is disputed. On the old cases, which are no test of the changes, it grew the metal in 19 of the 24 that did (RPBE in 4, and rev-vdW-DF2 in 2 if every adsorbate crowds every other), and wrongly in 3 of the 11 that didn't. It was off by 78 K (16%; +58 K) in 18 lowest reported temperatures of growth, against 47 K for guessing, and by 267 K (50%; +255 K) in 8 of decomposition, or 126 K (24%; +37 K) with graphite, against 86 K. Temperatures outside 50 to 650 °C count as those ends, and without graphite 9 of the 15 precursors didn't decompose below 650 °C. Most of the processes that grew the metal burn the ligands of Ru, Rh or Ir, and none confirms the model's growth from a chloride, or of a silicide or an aluminide. The model also missed our pass mark on published processes for Co, Cu, Ni, Pt, W and four nitrides, with no silicide or aluminide among them. They were listed beforehand, but the model was then changed after runs on closely related cycles, and a few weren't calculated. In rev-vdW-DF2 it grew the metal in 13 of 15 that did (7 if every adsorbate crowds every other, and 4 in RPBE), though two of those were only a Cu precursor's own decomposition. The count stayed at 13 until more of nitrogen's steps were added, which made it 14, but that came after these results had been seen, so the gain is no test. It grew the metal in just 2 of 12 more that had been set aside as poorer tests. It grew a conducting nitride in 2 of 10 that did, and only from 450 °C. Of 28 that gave an oxide, another nitride or nothing, it wrongly grew the conductor in 11 (4 with that crowding), and nothing in 14. With O₂ or O₃ as the only co-reactant, all 12 processes of Co, Cu, Ni and W really gave oxides, but it gave the metal in 7. It was off by a mean 122 K (23% of the absolute temperature; +89 K with its sign) in 11 lowest reported temperatures of growth, most of all on the nitrides, against 79 K for guessing their median. In 11 temperatures of decomposition, many only bounds and none on Cu or Ni, it was off by 264 K (51%; +264 K), or 135 K (26%; +84 K) with graphite, against 66 K. Those figures count as 650 °C the 2 that didn't grow below that, and the 7 that didn't decompose (1 with graphite)."], "members": [{"member": "Mo((CH3)3CN)2(N(CH3)2)2", "note": "The precursor's carbon has no sink in the model's main runs, so any that stays shuts the face, and limits the growth by assumption. A lack of deposition by the precursor alone, or a window's upper end, is therefore no sign that it's stable. In the other limit, if its carbon can also become graphite with no barrier, which may be too easy, the precursor alone first goes on depositing at 225 °C in rev-vdW-DF2. Only bare C atoms and chains become graphite, so any other fragments can jam the face, and delay that by over 100 K.", "rev-vdW-DF2": 0.0, "r²SCAN+rVV10": 0.0, "optB88-vdW": 0.0, "RPBE": 0.0}, {"member": "Mo(N(CH3)2)4", "note": "The precursor's carbon has no sink in the model's main runs, so any that stays shuts the face, and limits the growth by assumption. A lack of deposition by the precursor alone, or a window's upper end, is therefore no sign that it's stable. In the other limit, if its carbon can also become graphite with no barrier, which may be too easy, the precursor alone first goes on depositing at 225 °C in rev-vdW-DF2. Only bare C atoms and chains become graphite, so any other fragments can jam the face, and delay that by over 100 K.", "rev-vdW-DF2": 0.0, "r²SCAN+rVV10": 0.0, "optB88-vdW": 0.0, "RPBE": 0.0}, {"member": "MoCl4", "note": "With shared crowding, 25 K. At 400 °C rev-vdW-DF2 favours solid MoSi2 after Si2H6, by 0.66 eV an atom. The model keeps such atoms on top, for another dose to remove, so a real film may be less pure, or that solid. MoCl3 leaves as fast as its vapour pressure in the model allows at 350 to 425 °C in r²SCAN+rVV10; 375 °C in optB88-vdW. That rate is an upper bound, and the pressure can be several powers of ten off, so any etching, onset or end of growth there is unsure. At 200 °C in rev-vdW-DF2; 225 °C in r²SCAN+rVV10; 200 °C in optB88-vdW the cycles don't settle, but swing, and their mean is given. Such swings need the model's uniform layer, and may not be real.", "rev-vdW-DF2": 50.0, "r²SCAN+rVV10": 0.0, "optB88-vdW": 75.0, "RPBE": 100.0}, {"member": "MoCl5", "note": "MoCl4 leaves as fast as its vapour pressure in the model allows at 75 °C in optB88-vdW. That rate is an upper bound, and the pressure can be several powers of ten off, so any etching, onset or end of growth there is unsure.", "rev-vdW-DF2": 0.0, "r²SCAN+rVV10": 0.0, "optB88-vdW": 0.0, "RPBE": 0.0}, {"member": "MoF6", "note": "With shared crowding, 50 K. At 350 °C rev-vdW-DF2 favours solid MoF3 after MoF6, by 0.35 eV an atom; and MoSi2 after Si2H6, by 0.61 eV an atom. The model keeps such atoms on top, for another dose to remove, so a real film may be less pure, or that solid. MoF5 leaves as fast as its vapour pressure in the model allows at 50 °C in r²SCAN+rVV10. That rate is an upper bound, and the pressure can be several powers of ten off, so any etching, onset or end of growth there is unsure. At 125 °C in rev-vdW-DF2 the cycles don't settle, but swing, and their mean is given. Such swings need the model's uniform layer, and may not be real. Whether the film grows up to 400 °C in rev-vdW-DF2 is reversed if a metal atom can join or leave the film with one halogen, as at a kink. Near or below the simulated amounts of F*, DFT's layers rebuild the face or react, so their saturation is unsure, and a real face may go on reacting.", "rev-vdW-DF2": 125.0, "r²SCAN+rVV10": 0.0, "optB88-vdW": 125.0, "RPBE": 25.0}, {"member": "MoO2(acac)2", "note": "As the precursor lands, a ligand already lets go of much of its hold on the metal, so its binding includes that, and its first barriers aren't those of the whole molecule. Whether a search finds such a form is partly chance, and can make similar precursors' binding differ by over 2 eV. The precursor's carbon has no sink in the model's main runs, so any that stays shuts the face, and limits the growth by assumption. A lack of deposition by the precursor alone, or a window's upper end, is therefore no sign that it's stable. In the other limit, if its carbon can also become graphite with no barrier, which may be too easy, the precursor alone first goes on depositing at 475 °C in rev-vdW-DF2. Only bare C atoms and chains become graphite, so any other fragments can jam the face, and delay that by over 100 K.", "rev-vdW-DF2": 0.0, "r²SCAN+rVV10": 0.0, "optB88-vdW": 0.0, "RPBE": 0.0}, {"member": "MoO2Br2", "note": "MoO2Br or SiO leaves as fast as its vapour pressure in the model allows at 550 to 650 °C in rev-vdW-DF2; 525 to 550 °C in r²SCAN+rVV10; 500 to 650 °C in optB88-vdW; 425 to 525 °C in RPBE. That rate is an upper bound, and the pressure can be several powers of ten off, so any etching, onset or end of growth there is unsure. In rev-vdW-DF2 at 250 to 625 °C the cycles leave over 1.5 units of adsorbed oxide on each nm². Its crowding is from DFT's layers, which from 5 or 6 units a nm² are two storeys of linked oxide, so a real face may go on oxidising. Those curves are unsure among O*, and any oxyhalides keep their footprints. ", "rev-vdW-DF2": 0.0, "r²SCAN+rVV10": 0.0, "optB88-vdW": 0.0, "RPBE": 0.0}, {"member": "MoO2Cl2", "note": "MoO2Cl or SiO leaves as fast as its vapour pressure in the model allows at 550 to 650 °C in rev-vdW-DF2; 500 °C in r²SCAN+rVV10; 475 to 650 °C in optB88-vdW; 425 to 550 °C in RPBE. That rate is an upper bound, and the pressure can be several powers of ten off, so any etching, onset or end of growth there is unsure. In rev-vdW-DF2 at 50 to 75 and 250 to 650 °C the cycles leave over 1.5 units of adsorbed oxide on each nm². Its crowding is from DFT's layers, which from 5 or 6 units a nm² are two storeys of linked oxide, so a real face may go on oxidising. Those curves are unsure among O*, and any oxyhalides keep their footprints. ", "rev-vdW-DF2": 0.0, "r²SCAN+rVV10": 0.0, "optB88-vdW": 0.0, "RPBE": 0.0}, {"member": "MoO2I2", "note": "MoO2I or MoO3 or SiO leaves as fast as its vapour pressure in the model allows at 550 to 650 °C in rev-vdW-DF2; 525 to 650 °C in optB88-vdW; 425 to 550 °C in RPBE. That rate is an upper bound, and the pressure can be several powers of ten off, so any etching, onset or end of growth there is unsure. In rev-vdW-DF2 MoO2I2's dose is over 10,000 times its vapour pressure at 50 to 75 °C, so it would probably just condense there. The model doesn't let it, so any growth there may be false. In rev-vdW-DF2 at 225 to 650 °C the cycles leave over 1.5 units of adsorbed oxide on each nm². Its crowding is from DFT's layers, which from 5 or 6 units a nm² are two storeys of linked oxide, so a real face may go on oxidising. Those curves are unsure among O*, and any oxyhalides keep their footprints. ", "rev-vdW-DF2": 0.0, "r²SCAN+rVV10": 0.0, "optB88-vdW": 0.0, "RPBE": 0.0}, {"member": "MoOCl4", "note": "At 200 °C in optB88-vdW the cycles don't settle, but swing, and their mean is given. Such swings need the model's uniform layer, and may not be real.", "rev-vdW-DF2": 0.0, "r²SCAN+rVV10": 0.0, "optB88-vdW": 0.0, "RPBE": 0.0}], "agreement": {"margin": 25.0, "all methods but RPBE": {"on_each_member's_sign": {"agree": 0, "disagree": 0, "too_close_to_tell": 10}, "on_each_pair's_order": {"agree": 0, "disagree": 0, "too_close_to_tell": 45}}, "all methods": {"on_each_member's_sign": {"agree": 0, "disagree": 0, "too_close_to_tell": 10}, "on_each_pair's_order": {"agree": 0, "disagree": 1, "too_close_to_tell": 44}}, "r²SCAN+rVV10 against rev-vdW-DF2": {"on_each_member's_sign": {"agree": 0, "disagree": 0, "too_close_to_tell": 10}, "on_each_pair's_order": {"agree": 0, "disagree": 0, "too_close_to_tell": 45}, "mean_difference": -17.5, "mean_absolute_difference_as_percent_of_the_mean_size": null, "mean_absolute_difference_in_changes_between_members_as_percent_of_their_mean_size": 100.0}, "optB88-vdW against rev-vdW-DF2": {"on_each_member's_sign": {"agree": 2, "disagree": 0, "too_close_to_tell": 8}, "on_each_pair's_order": {"agree": 17, "disagree": 0, "too_close_to_tell": 28}, "mean_difference": 2.5, "mean_absolute_difference_as_percent_of_the_mean_size": null, "mean_absolute_difference_in_changes_between_members_as_percent_of_their_mean_size": 15.3}, "RPBE against rev-vdW-DF2": {"on_each_member's_sign": {"agree": 1, "disagree": 0, "too_close_to_tell": 9}, "on_each_pair's_order": {"agree": 8, "disagree": 1, "too_close_to_tell": 36}, "mean_difference": -5.0, "mean_absolute_difference_as_percent_of_the_mean_size": null, "mean_absolute_difference_in_changes_between_members_as_percent_of_their_mean_size": 91.5}}}]}